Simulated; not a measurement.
{"series": "Diffusion of W in place of Si, with one Si vacancy, along grain boundaries of CoSi2 (fluorite)", "what_changes": "the boundary", "about": "These values are gathered from the members' own records, and the series may have further members that aren't given here. A pair of members is compared in the methods that have both. The methods disagree on it if two put it in opposite orders, each by more than any stated margin, and it's otherwise too close to tell if one is within that margin. Signs are counted likewise. A percentage is null where the mean size is within the margin. Agreement between methods doesn't show that they're right.", "quantities": [{"quantity": "migration barrier in the easiest direction, in eV", "methods_and_checks": ["r²SCAN forms and saddles in the DFT code, from a learned potential's search, with the other methods as single points on those structures, scaled to their own lattices. They're at 0 K, with one defect in a small periodic cell. Each migration barrier counts from the lowest state in its own cell, so a boundary that binds the mover can have a higher one than the crystal and still carry more. A migration barrier leaves out the cost of forming the defect. Antisites weren't sought beside a guest, while one of the host's own defects stands for any small group that was found with that atom less or more. Too few measurements could be compared to pass or fail our migration barriers in conducting compounds. The mean error of r²SCAN was 1.56 eV for 3 loosely measured activation energies of guests in films of TiN (205% of their size, with all of ours too high). Such measurements disagree widely, and a film may have open gaps between its grains. "], "members": [{"member": "Σ11 (113)[1-10] symmetric tilt boundary", "note": "At the boundary a lone Si vacancy's lowest form has antisites in r²SCAN. Those weren't sought systematically beside the guest, so the pair may be only metastable, and its values don't compare with that vacancy's.", "r²SCAN": 3.1, "PBEsol": 3.0, "RPBE": 2.6}, {"member": "Σ5 (310)[001] symmetric tilt boundary", "note": "For W in place of Si, with one Si vacancy, at the boundary: its route along [001] passes a form with an atom on another element's site, and such routes weren't sought systematically. At the boundary a lone Si vacancy's lowest form has antisites in r²SCAN. Those weren't sought systematically beside the guest, so the pair may be only metastable, and its values don't compare with that vacancy's.", "r²SCAN": 2.6, "PBEsol": 2.32, "RPBE": 2.27}], "agreement": {"margin": 0.05, "all methods": {"on_each_member's_sign": {"agree": 2, "disagree": 0}, "on_each_pair's_order": {"agree": 1, "disagree": 0}}, "PBEsol against r²SCAN": {"on_each_member's_sign": {"agree": 2, "disagree": 0}, "on_each_pair's_order": {"agree": 1, "disagree": 0}, "mean_difference": -0.19, "mean_absolute_difference_as_percent_of_the_mean_size": 6.7, "mean_absolute_difference_in_changes_between_members_as_percent_of_their_mean_size": 36.0}, "RPBE against r²SCAN": {"on_each_member's_sign": {"agree": 2, "disagree": 0}, "on_each_pair's_order": {"agree": 1, "disagree": 0}, "mean_difference": -0.415, "mean_absolute_difference_as_percent_of_the_mean_size": 14.6, "mean_absolute_difference_in_changes_between_members_as_percent_of_their_mean_size": 34.0}}}, {"quantity": "segregation energy of the lowest state, in eV (negative where it's bound)", "methods_and_checks": ["r²SCAN forms and saddles in the DFT code, from a learned potential's search, with the other methods as single points on those structures, scaled to their own lattices. They're at 0 K, with one defect in a small periodic cell. Each migration barrier counts from the lowest state in its own cell, so a boundary that binds the mover can have a higher one than the crystal and still carry more. A migration barrier leaves out the cost of forming the defect. Antisites weren't sought beside a guest, while one of the host's own defects stands for any small group that was found with that atom less or more. Too few measurements could be compared to pass or fail our migration barriers in conducting compounds. The mean error of r²SCAN was 1.56 eV for 3 loosely measured activation energies of guests in films of TiN (205% of their size, with all of ours too high). Such measurements disagree widely, and a film may have open gaps between its grains. "], "members": [{"member": "Σ11 (113)[1-10] symmetric tilt boundary", "note": "For W in place of Si, with one Si vacancy, in the perfect crystal: its route in any direction passes a form with an atom on another element's site, and such routes weren't sought systematically. At the boundary a lone Si vacancy's lowest form has antisites in r²SCAN. Those weren't sought systematically beside the guest, so the pair may be only metastable, and its values don't compare with that vacancy's.", "r²SCAN": -2.38, "PBEsol": -2.41, "RPBE": -1.94}, {"member": "Σ5 (310)[001] symmetric tilt boundary", "note": "For W in place of Si, with one Si vacancy, at the boundary: its route along [001] passes a form with an atom on another element's site, and such routes weren't sought systematically. For W in place of Si, with one Si vacancy, in the perfect crystal: its route in any direction passes a form with an atom on another element's site, and such routes weren't sought systematically. At the boundary a lone Si vacancy's lowest form has antisites in r²SCAN. Those weren't sought systematically beside the guest, so the pair may be only metastable, and its values don't compare with that vacancy's.", "r²SCAN": -1.73, "PBEsol": -1.61, "RPBE": -1.37}], "agreement": {"margin": 0.05, "all methods": {"on_each_member's_sign": {"agree": 2, "disagree": 0}, "on_each_pair's_order": {"agree": 1, "disagree": 0}}, "PBEsol against r²SCAN": {"on_each_member's_sign": {"agree": 2, "disagree": 0}, "on_each_pair's_order": {"agree": 1, "disagree": 0}, "mean_difference": 0.045, "mean_absolute_difference_as_percent_of_the_mean_size": 3.6, "mean_absolute_difference_in_changes_between_members_as_percent_of_their_mean_size": 23.1}, "RPBE against r²SCAN": {"on_each_member's_sign": {"agree": 2, "disagree": 0}, "on_each_pair's_order": {"agree": 1, "disagree": 0}, "mean_difference": 0.4, "mean_absolute_difference_as_percent_of_the_mean_size": 19.5, "mean_absolute_difference_in_changes_between_members_as_percent_of_their_mean_size": 12.3}}}, {"quantity": "migration barrier in the easiest direction less the perfect crystal's, in eV", "methods_and_checks": ["r²SCAN forms and saddles in the DFT code, from a learned potential's search, with the other methods as single points on those structures, scaled to their own lattices. They're at 0 K, with one defect in a small periodic cell. Each migration barrier counts from the lowest state in its own cell, so a boundary that binds the mover can have a higher one than the crystal and still carry more. A migration barrier leaves out the cost of forming the defect. Antisites weren't sought beside a guest, while one of the host's own defects stands for any small group that was found with that atom less or more. Too few measurements could be compared to pass or fail our migration barriers in conducting compounds. The mean error of r²SCAN was 1.56 eV for 3 loosely measured activation energies of guests in films of TiN (205% of their size, with all of ours too high). Such measurements disagree widely, and a film may have open gaps between its grains. "], "members": [{"member": "Σ11 (113)[1-10] symmetric tilt boundary", "note": "For W in place of Si, with one Si vacancy, in the perfect crystal: its route in any direction passes a form with an atom on another element's site, and such routes weren't sought systematically. At the boundary a lone Si vacancy's lowest form has antisites in r²SCAN. Those weren't sought systematically beside the guest, so the pair may be only metastable, and its values don't compare with that vacancy's.", "r²SCAN": 0.6, "PBEsol": 0.87, "RPBE": 0.42}, {"member": "Σ5 (310)[001] symmetric tilt boundary", "note": "For W in place of Si, with one Si vacancy, at the boundary: its route along [001] passes a form with an atom on another element's site, and such routes weren't sought systematically. For W in place of Si, with one Si vacancy, in the perfect crystal: its route in any direction passes a form with an atom on another element's site, and such routes weren't sought systematically. At the boundary a lone Si vacancy's lowest form has antisites in r²SCAN. Those weren't sought systematically beside the guest, so the pair may be only metastable, and its values don't compare with that vacancy's.", "r²SCAN": 0.09, "PBEsol": 0.18, "RPBE": 0.09}], "agreement": {"margin": 0.05, "all methods": {"on_each_member's_sign": {"agree": 2, "disagree": 0}, "on_each_pair's_order": {"agree": 1, "disagree": 0}}, "PBEsol against r²SCAN": {"on_each_member's_sign": {"agree": 2, "disagree": 0}, "on_each_pair's_order": {"agree": 1, "disagree": 0}, "mean_difference": 0.18, "mean_absolute_difference_as_percent_of_the_mean_size": 52.2, "mean_absolute_difference_in_changes_between_members_as_percent_of_their_mean_size": 35.3}, "RPBE against r²SCAN": {"on_each_member's_sign": {"agree": 2, "disagree": 0}, "on_each_pair's_order": {"agree": 1, "disagree": 0}, "mean_difference": -0.09, "mean_absolute_difference_as_percent_of_the_mean_size": 26.1, "mean_absolute_difference_in_changes_between_members_as_percent_of_their_mean_size": 35.3}}}, {"quantity": "activation energy of that mover's dilute flux in the easiest direction less the perfect crystal's, in eV (with the segregation energy counted)", "methods_and_checks": ["r²SCAN forms and saddles in the DFT code, from a learned potential's search, with the other methods as single points on those structures, scaled to their own lattices. They're at 0 K, with one defect in a small periodic cell. Each migration barrier counts from the lowest state in its own cell, so a boundary that binds the mover can have a higher one than the crystal and still carry more. A migration barrier leaves out the cost of forming the defect. Antisites weren't sought beside a guest, while one of the host's own defects stands for any small group that was found with that atom less or more. Too few measurements could be compared to pass or fail our migration barriers in conducting compounds. The mean error of r²SCAN was 1.56 eV for 3 loosely measured activation energies of guests in films of TiN (205% of their size, with all of ours too high). Such measurements disagree widely, and a film may have open gaps between its grains. "], "members": [{"member": "Σ11 (113)[1-10] symmetric tilt boundary", "note": "For W in place of Si, with one Si vacancy, in the perfect crystal: its route in any direction passes a form with an atom on another element's site, and such routes weren't sought systematically. At the boundary a lone Si vacancy's lowest form has antisites in r²SCAN. Those weren't sought systematically beside the guest, so the pair may be only metastable, and its values don't compare with that vacancy's.", "r²SCAN": -1.78, "PBEsol": -1.54, "RPBE": -1.52}, {"member": "Σ5 (310)[001] symmetric tilt boundary", "note": "For W in place of Si, with one Si vacancy, at the boundary: its route along [001] passes a form with an atom on another element's site, and such routes weren't sought systematically. For W in place of Si, with one Si vacancy, in the perfect crystal: its route in any direction passes a form with an atom on another element's site, and such routes weren't sought systematically. At the boundary a lone Si vacancy's lowest form has antisites in r²SCAN. Those weren't sought systematically beside the guest, so the pair may be only metastable, and its values don't compare with that vacancy's.", "r²SCAN": -1.64, "PBEsol": -1.42, "RPBE": -1.28}], "agreement": {"margin": 0.05, "all methods": {"on_each_member's_sign": {"agree": 2, "disagree": 0}, "on_each_pair's_order": {"agree": 1, "disagree": 0}}, "PBEsol against r²SCAN": {"on_each_member's_sign": {"agree": 2, "disagree": 0}, "on_each_pair's_order": {"agree": 1, "disagree": 0}, "mean_difference": 0.23, "mean_absolute_difference_as_percent_of_the_mean_size": 13.5, "mean_absolute_difference_in_changes_between_members_as_percent_of_their_mean_size": 14.3}, "RPBE against r²SCAN": {"on_each_member's_sign": {"agree": 2, "disagree": 0}, "on_each_pair's_order": {"agree": 1, "disagree": 0}, "mean_difference": 0.31, "mean_absolute_difference_as_percent_of_the_mean_size": 18.1, "mean_absolute_difference_in_changes_between_members_as_percent_of_their_mean_size": 71.4}}}]}